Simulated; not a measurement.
{"material": "F-43m VFeSb(110) on F-43m SiGe(110)", "family": "junctions of semiconductors and insulators", "design": {"substrate": "SiGe", "film": "VFeSb", "fit": 1}, "method": "One abrupt interface between two stoichiometric slabs in vacuum, at 0 K, with the film strained to the substrate. Indices are on the axes of each space group's standard setting. Each crystal was relaxed beforehand in r²SCAN+rVV10 in VASP. The learned potential PET-MAD ranked its faces and endings, and with D3 chose the arrangement, and but for magnetic metals and some other magnets set the film's thinning and inner displacements and each slab's far face, which DFT holds as they are. r²SCAN+rVV10 in our DFT code (PAW, 480 eV, dipole correction) relaxed up to 6 Å on each side of the interface, and the same atoms of each slab alone, for up to three pairs of endings. The values are those of the pair with the highest work of separation less the cost of its two cuts, which is the potential's less what the bare slabs gain in DFT. Band edges are those of the unstrained bulk crystals in HSE06, plus any spin–orbit shift from r²SCAN in VASP, lined up by the atoms' potentials in each slab's middle, and followed to the interface along any field there.", "check_against_measurements": {"summary": "The valence offsets were compared with published measurements on 103 pairs, whatever face was measured, and the conduction offsets on 40, many of them derived from measured gaps. They were 0.91 and 0.93 eV off (root mean square). Half of the valence offsets were within 0.38 eV, but 19 missed by over 1 eV, and the worst by 3.9 eV. Sorted afterwards, those with a face that is said to be made neutral by a partly filled plane, or with a warning of a field, did no better than predicting no change, and those with a gap of over 6 eV were about 1.2 eV off. The work and the dipole are unchecked. About a fifth of the library was added after this comparison: most of its magnets, ordered alloys and semimetals, every crystal of over 24 atoms, and those with Pr, Nd or a noble gas.", "properties": {"valence offset": {"bar": "missed, with a mean error in a change of 0.92 eV, against a bar of 0.35 and 1.76 for predicting no change", "least_change_taken_as_resolved": "0.95 eV"}, "conduction offset": {"bar": "missed, with a mean error in a change of 0.70 eV, against a bar of 0.35 and 1.42 for predicting no change", "least_change_taken_as_resolved": "0.95 eV"}}}, "known_limit": "Our DFT code often warns that a k-mesh, which is shifted off Γ, lacks the crystal's symmetry. For 107 bulk crystals with that warning, the HSE06 gaps were within 0.1 eV of VASP's. Its effect on the slabs is untested.", "warnings": ["Nothing tests how far the two crystals would react in time, or whether this interface could be grown. Other faces, endings or oxygen contents can give very different values."], "caution": "Some of these results are doubtful; see the notes after them.", "substrate": {"formula": "SiGe", "space_group": "F-43m", "lattice_lengths_A": [5.53, 5.53, 5.53], "face": "(110)", "cells_in_the_ending": 1, "outer_planes_before_relaxing": "SiGe, SiGe at 2.0 Å", "on_the_relaxed_bare_face": "each element's outermost atom lies at a depth of 0.0 Å for Ge and 0.8 Å for Si", "hse06_gap_eV": 1.01, "r2scan_rvv10_gap_without_spin_orbit_coupling_eV": 0.72, "spin_orbit_coupling_included": true, "bare_ionisation_energy_eV": 5.11, "bare_electron_affinity_eV": 4.1}, "film": {"formula": "VFeSb", "space_group": "F-43m", "lattice_lengths_A": [5.738, 5.738, 5.738], "face": "(110)", "cells_in_the_ending": 1, "outer_planes_before_relaxing": "VFeSb, VFeSb at 2.0 Å", "on_the_relaxed_bare_face": "each element's outermost atom lies at a depth of 0.0 Å for Sb, 0.5 Å for Fe and 0.5 Å for V", "note": "The lattice lengths are the unstrained crystal's, and the bare levels the strained film's.", "hse06_gap_eV": 1.44, "r2scan_rvv10_gap_without_spin_orbit_coupling_eV": 0.6, "spin_orbit_coupling_included": true, "bare_ionisation_energy_eV": 4.99, "bare_electron_affinity_eV": 3.55}, "fit": "1 cell of VFeSb(110) on 1 of SiGe(110), with [1-10] along [1-10], in 21.6 Å² and 59 atoms; the film is strained by −3.6% and −3.6% in the plane and +4.2% along its normal", "values": {"valence_offset_eV": -0.08, "conduction_offset_eV": 0.36, "work_of_separation_J_per_m2": 3.41, "shortest_distance_across_A": 2.21, "interface_dipole_eV": -0.19, "alignment": "between types I and II, as the two valence edges are nearly level"}, "standard_errors": {}, "definitions": {"valence_offset_eV": "The film's valence edge less the substrate's.", "conduction_offset_eV": "The film's conduction edge less the substrate's.", "work_of_separation_J_per_m2": "The energy to part the interface into two relaxed slabs, with the film still strained.", "shortest_distance_across_A": "The shortest distance between an atom of the substrate and one of the film.", "interface_dipole_eV": "How far joining raises the film's levels against the substrate's, from where a common vacuum level puts them."}, "search": ["the learned potential PET-MAD, with D3's dispersion, relaxed 32 placings, and has a work of separation of 3.31 J/m² for this one", "SiGe ends, before relaxing and in one cell of its face, in SiGe, SiGe at 2.0 Å", "VFeSb ends, before relaxing and in one cell of its face, in VFeSb, VFeSb at 2.0 Å", "the far face of SiGe, away from the interface, is capped with hydrogen, which the count of atoms includes"], "other_endings": [], "bonding": "shortest distance across 2.21 Å (Fe–Si, the film's atom first); contacts within 1.17 times their covalent radii and 0.7 Å of both atoms' shortest: Fe–Si 4.6 per nm² at 2.21 Å, V–Ge 4.6 per nm² at 2.54 Å, Sb–Ge 4.6 per nm² at 2.71 Å, V–Si 9.2 per nm² at 2.74 Å", "structure": {"cell_A": [[3.911, 0.0, 0.0], [0.0, 5.53, 0.0], [0.0, 0.0, 60.48]], "symbols": "Ge Si Ge Si Ge Si Ge Si Ge Si Ge Si Ge Si Ge Si Ge Si Ge Si Ge Si Ge Si H H V Fe Sb V Fe Sb V Fe Sb V Fe Sb V Fe Sb V Fe Sb V Fe Sb V Fe Sb V Fe Sb V Fe Sb V Fe Sb", "substrate_atoms": 26, "positions_from_the_learned_potential_A": [[1.96, 2.75, 8.43], [0.01, 1.4, 8.42], [0.01, 0.0, 10.35], [1.96, 4.15, 10.35], [1.96, 2.77, 12.31], [0.0, 1.38, 12.3], [0.0, 0.0, 14.26], [1.96, 4.15, 14.26], [1.96, 2.77, 16.22], [0.0, 1.38, 16.22], [0.0, 5.53, 18.17], [1.96, 4.15, 18.17], [1.96, 2.77, 20.13], [0.0, 1.38, 20.13], [0.0, 0.0, 22.08], [1.96, 4.15, 22.08], [1.96, 2.77, 24.04], [0.0, 1.38, 24.04], [3.91, 5.52, 25.98], [1.95, 4.14, 26.01], [1.95, 2.78, 27.98], [3.9, 1.41, 27.9], [3.9, 5.45, 29.72], [1.95, 4.03, 30.04], [1.96, 3.64, 7.18], [0.01, 0.52, 7.21], [3.91, 4.29, 52.87], [1.96, 3.01, 52.88], [3.91, 1.46, 53.3], [1.96, 1.63, 51.09], [3.91, 0.29, 50.99], [1.95, 4.38, 50.87], [0.0, 4.4, 48.81], [1.95, 3.08, 48.79], [3.91, 1.61, 48.9], [1.96, 1.67, 46.74], [0.0, 0.36, 46.74], [1.96, 4.41, 46.74], [3.91, 4.44, 44.63], [1.96, 3.12, 44.63], [3.91, 1.65, 44.63], [1.96, 1.67, 42.51], [0.0, 0.36, 42.51], [1.96, 4.41, 42.51], [3.91, 4.44, 40.4], [1.96, 3.12, 40.4], [3.91, 1.65, 40.4], [1.96, 1.67, 38.28], [0.0, 0.36, 38.28], [1.96, 4.41, 38.28], [0.0, 4.42, 36.19], [1.95, 3.1, 36.21], [3.91, 1.63, 36.16], [1.96, 1.62, 34.04], [3.91, 0.31, 34.07], [1.95, 4.38, 34.11], [3.91, 4.33, 32.02], [1.95, 3.09, 32.06], [3.91, 1.58, 31.9]], "relaxed_positions_A": [[1.96, 2.75, 8.43], [0.01, 1.4, 8.42], [0.01, 0.0, 10.35], [1.96, 4.15, 10.35], [1.96, 2.77, 12.31], [0.0, 1.38, 12.3], [0.0, 0.0, 14.26], [1.96, 4.15, 14.26], [1.96, 2.77, 16.22], [0.0, 1.38, 16.22], [0.0, 5.53, 18.17], [1.96, 4.15, 18.17], [1.96, 2.77, 20.13], [0.0, 1.38, 20.13], [0.0, 0.0, 22.08], [1.96, 4.15, 22.08], [1.96, 2.77, 24.04], [0.0, 1.38, 24.04], [3.91, 5.53, 25.98], [1.95, 4.14, 26.01], [1.95, 2.81, 28.01], [3.91, 1.43, 27.89], [3.91, 5.49, 29.74], [1.95, 4.05, 30.08], [1.96, 3.64, 7.18], [0.01, 0.52, 7.21], [3.91, 4.21, 52.87], [1.95, 2.94, 52.88], [3.91, 1.38, 53.3], [1.95, 1.56, 51.09], [3.91, 0.22, 50.99], [1.95, 4.31, 50.86], [-0.0, 4.33, 48.8], [1.95, 3.01, 48.79], [3.91, 1.53, 48.89], [1.95, 1.59, 46.74], [-0.0, 0.28, 46.74], [1.95, 4.34, 46.74], [3.91, 4.36, 44.62], [1.95, 3.05, 44.62], [3.91, 1.57, 44.62], [1.95, 1.59, 42.51], [-0.0, 0.28, 42.51], [1.95, 4.34, 42.51], [3.91, 4.36, 40.4], [1.95, 3.05, 40.4], [3.91, 1.57, 40.4], [1.95, 1.59, 38.28], [-0.0, 0.28, 38.28], [1.95, 4.34, 38.28], [-0.0, 4.36, 36.2], [1.95, 3.04, 36.2], [3.91, 1.57, 36.16], [1.95, 1.58, 34.03], [3.91, 0.27, 34.04], [1.95, 4.35, 34.12], [3.91, 4.31, 31.98], [1.95, 3.07, 32.06], [3.91, 1.56, 31.91]], "largest_force_eV_per_A": 0.032}, "notes_on_the_results": {"warnings": ["Alone, the slab of SiGe has states deep in its gap, as a face that isn't fully reconstructed does. Its bare levels, the dipole and the work may therefore be far from a real surface's, and so may the line-up where the crystals hardly bond.", "Alone, the slab of VFeSb has states deep in its gap, as a face that isn't fully reconstructed does. Its bare levels, the dipole and the work may therefore be far from a real surface's, and so may the line-up where the crystals hardly bond.", "The joined cell has next to no gap in r²SCAN, so the offsets depend on how the states there are filled."]}, "run_times": ["structure search with the learned potential PET-MAD and D3 (59 atoms): 122 s on 16 vCPUs (Intel Xeon).", "r²SCAN+rVV10 potentials and edges of a bulk crystal in our DFT code, 2 runs (2 to 3 atoms): 3 to 7 s each on 16 vCPUs (AMD EPYC, Intel Xeon).", "HSE06 band edges of a bulk crystal in our DFT code, 2 runs (2 to 3 atoms): 4 to 13 s each on 16 vCPUs (AMD EPYC).", "r²SCAN+rVV10 relaxation of a slab in our DFT code, 3 runs (26 to 59 atoms): 61 to 363 s each on 16 vCPUs (Intel Xeon).", "r²SCAN+rVV10 single point of a slab in our DFT code, 3 runs (26 to 59 atoms): 11 to 126 s each on 16 vCPUs (AMD EPYC, Intel Xeon)."]}